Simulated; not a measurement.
{"material": "Pnma YF₃(010) on Fm-3m GeTe(100)", "family": "junctions of semiconductors and insulators", "design": {"substrate": "GeTe Fm-3m", "film": "YF3", "fit": 1}, "method": "One abrupt interface between two stoichiometric slabs in vacuum, at 0 K, with the film strained to the substrate. Indices are on the axes of each space group's standard setting. Each crystal was relaxed beforehand in r²SCAN+rVV10 in VASP. The learned potential PET-MAD ranked its faces and endings, and with D3 chose the arrangement, and but for magnetic metals and some other magnets set the film's thinning and inner displacements and each slab's far face, which DFT holds as they are. r²SCAN+rVV10 in our DFT code (PAW, 480 eV, dipole correction) relaxed up to 6 Å on each side of the interface, and the same atoms of each slab alone, for up to three pairs of endings. The values are those of the pair with the highest work of separation less the cost of its two cuts, which is the potential's less what the bare slabs gain in DFT. Band edges are those of the unstrained bulk crystals in HSE06, plus any spin–orbit shift from r²SCAN in VASP, lined up by the atoms' potentials in each slab's middle, and followed to the interface along any field there.", "check_against_measurements": {"summary": "The valence offsets were compared with published measurements on 103 pairs, whatever face was measured, and the conduction offsets on 40, many of them derived from measured gaps. They were 0.91 and 0.93 eV off (root mean square). Half of the valence offsets were within 0.38 eV, but 19 missed by over 1 eV, and the worst by 3.9 eV. Sorted afterwards, those with a face that is said to be made neutral by a partly filled plane, or with a warning of a field, did no better than predicting no change, and those with a gap of over 6 eV were about 1.2 eV off. The work and the dipole are unchecked. About a fifth of the library was added after this comparison: most of its magnets, ordered alloys and semimetals, every crystal of over 24 atoms, and those with Pr, Nd or a noble gas.", "properties": {"valence offset": {"bar": "missed, with a mean error in a change of 0.92 eV, against a bar of 0.35 and 1.76 for predicting no change", "least_change_taken_as_resolved": "0.95 eV"}, "conduction offset": {"bar": "missed, with a mean error in a change of 0.70 eV, against a bar of 0.35 and 1.42 for predicting no change", "least_change_taken_as_resolved": "0.95 eV"}}}, "known_limit": "Our DFT code often warns that a k-mesh, which is shifted off Γ, lacks the crystal's symmetry. For 107 bulk crystals with that warning, the HSE06 gaps were within 0.1 eV of VASP's. Its effect on the slabs is untested.", "warnings": ["Spin–orbit coupling may close or invert GeTe's gap, which these edges don't allow for, so they may be out by a few tenths of an eV.", "Nothing tests how far the two crystals would react in time, or whether this interface could be grown. Other faces, endings or oxygen contents can give very different values."], "substrate": {"formula": "GeTe", "space_group": "Fm-3m", "lattice_lengths_A": [5.945, 5.945, 5.945], "face": "(100)", "cells_in_the_ending": 1, "outer_planes_before_relaxing": "GeTe, GeTe at 3.0 Å", "on_the_relaxed_bare_face": "each element's outermost atom lies at a depth of 0.0 Å for Te and 0.2 Å for Ge", "hse06_gap_eV": 0.28, "r2scan_rvv10_gap_without_spin_orbit_coupling_eV": 0.12, "spin_orbit_coupling_included": true, "bare_ionisation_energy_eV": 4.28, "bare_electron_affinity_eV": 4.0}, "film": {"formula": "YF3", "space_group": "Pnma", "lattice_lengths_A": [6.37, 6.835, 4.34], "face": "(010)", "cells_in_the_ending": 1, "outer_planes_before_relaxing": "F₂, Y₂F₂ at 1.3 Å, F₂ at 2.6 Å", "on_the_relaxed_bare_face": "each element's outermost atom lies at a depth of 0.0 Å for F and 1.3 Å for Y", "note": "The lattice lengths are the unstrained crystal's, and the bare levels the strained film's.", "hse06_gap_eV": 10.31, "r2scan_rvv10_gap_without_spin_orbit_coupling_eV": 8.72, "spin_orbit_coupling_included": true, "bare_ionisation_energy_eV": 10.87, "bare_electron_affinity_eV": 0.56}, "fit": "2 cells of YF₃(010) on 3 of GeTe(100), with [001] along [011], in 53.0 Å² and 144 atoms; the film is strained by −1.0% and −3.1% in the plane and +1.5% along its normal", "values": {"valence_offset_eV": -6.72, "conduction_offset_eV": 3.32, "work_of_separation_J_per_m2": 0.28, "shortest_distance_across_A": 2.96, "interface_dipole_eV": -0.13, "alignment": "straddling (type I), with the lower conduction edge in GeTe and the higher valence edge in GeTe"}, "standard_errors": {}, "definitions": {"valence_offset_eV": "The film's valence edge less the substrate's.", "conduction_offset_eV": "The film's conduction edge less the substrate's.", "work_of_separation_J_per_m2": "The energy to part the interface into two relaxed slabs, with the film still strained.", "shortest_distance_across_A": "The shortest distance between an atom of the substrate and one of the film.", "interface_dipole_eV": "How far joining raises the film's levels against the substrate's, from where a common vacuum level puts them."}, "search": ["the learned potential PET-MAD, with D3's dispersion, relaxed 32 placings, and has a work of separation of 0.32 J/m² for this one", "GeTe ends, before relaxing and in one cell of its face, in GeTe, GeTe at 3.0 Å", "YF₃ ends, before relaxing and in one cell of its face, in F₂, Y₂F₂ at 1.3 Å, F₂ at 2.6 Å"], "other_endings": [], "bonding": "shortest distance across 2.96 Å (F–Ge, the film's atom first); contacts within 1.17 times their covalent radii and 0.7 Å of both atoms' shortest: none", "structure": {"cell_A": [[4.204, 0.0, 0.0], [0.0, 12.611, 0.0], [0.0, 0.0, 57.6]], "symbols": "Ge Te Ge Te Ge Te Ge Te Ge Te Ge Te Ge Te Ge Te Ge Te Ge Te Ge Te Ge Te Ge Te Ge Te Ge Te Ge Te Ge Te Ge Te Ge Te Ge Te Ge Te Ge Te Ge Te Ge Te F F Y Y F F F F F F Y Y F F F F F F Y Y F F F F F F Y Y F F F F F F Y Y F F F F F F Y Y F F F F F F Y Y F F F F F F Y Y F F F F F F Y Y F F F F F F Y Y F F F F F F Y Y F F F F F F Y Y F F F F", "substrate_atoms": 48, "positions_from_the_learned_potential_A": [[2.1, 2.27, 7.21], [0.0, 12.49, 7.04], [4.2, 0.09, 9.88], [2.1, 2.0, 9.99], [2.1, 2.1, 13.02], [0.0, 0.0, 13.02], [0.0, 0.0, 15.99], [2.1, 2.1, 15.99], [2.1, 2.1, 18.96], [0.0, 0.0, 18.96], [0.0, 0.0, 21.93], [2.1, 2.1, 21.93], [2.1, 2.2, 25.07], [0.01, 12.51, 24.99], [4.2, 0.19, 27.78], [2.09, 2.01, 27.89], [2.1, 6.47, 7.21], [0.0, 4.08, 7.04], [4.2, 4.3, 9.88], [2.1, 6.2, 9.99], [2.1, 6.31, 13.02], [0.0, 4.2, 13.02], [0.0, 4.2, 15.99], [2.1, 6.31, 15.99], [2.1, 6.31, 18.96], [0.0, 4.2, 18.96], [0.0, 4.2, 21.93], [2.1, 6.31, 21.93], [2.12, 6.39, 25.07], [0.01, 4.11, 24.96], [0.03, 4.36, 27.77], [2.12, 6.19, 27.92], [2.1, 10.68, 7.21], [0.0, 8.29, 7.04], [4.2, 8.5, 9.88], [2.1, 10.41, 9.99], [2.1, 10.51, 13.02], [0.0, 8.41, 13.02], [4.2, 8.41, 15.99], [2.1, 10.51, 15.99], [2.1, 10.51, 18.96], [4.2, 8.41, 18.96], [0.0, 8.41, 21.93], [2.1, 10.51, 21.93], [2.12, 10.59, 25.09], [0.02, 8.31, 24.95], [0.01, 8.54, 27.74], [2.13, 10.37, 27.9], [1.62, 2.65, 50.56], [2.67, 5.8, 50.56], [2.86, 1.31, 49.27], [1.42, 4.46, 49.27], [3.59, 3.53, 49.3], [0.7, 6.69, 49.3], [2.7, 5.76, 47.95], [1.59, 2.61, 47.95], [3.67, 1.54, 47.08], [0.62, 4.69, 47.09], [3.46, 5.97, 45.79], [0.83, 2.82, 45.79], [2.86, 3.77, 45.78], [1.43, 0.62, 45.78], [0.62, 4.7, 44.49], [3.67, 1.55, 44.49], [1.56, 2.61, 43.6], [2.73, 5.76, 43.6], [2.93, 1.34, 42.31], [1.36, 4.49, 42.31], [3.53, 3.54, 42.31], [0.76, 6.69, 42.31], [2.72, 5.76, 41.02], [1.57, 2.61, 41.02], [3.67, 1.55, 40.13], [0.62, 4.7, 40.13], [3.46, 5.97, 38.84], [0.83, 2.82, 38.84], [2.86, 3.77, 38.84], [1.43, 0.62, 38.84], [0.62, 4.7, 37.56], [3.67, 1.55, 37.55], [1.56, 2.61, 36.66], [2.73, 5.76, 36.66], [2.93, 1.34, 35.39], [1.35, 4.49, 35.38], [3.53, 3.55, 35.36], [0.76, 6.7, 35.35], [2.72, 5.77, 34.05], [1.57, 2.62, 34.06], [3.68, 1.56, 33.19], [0.6, 4.71, 33.17], [3.51, 6.0, 31.88], [0.77, 2.83, 31.89], [2.8, 3.77, 31.82], [1.5, 0.62, 31.86], [0.54, 4.65, 30.56], [3.75, 1.48, 30.59], [1.62, 8.95, 50.56], [2.67, 12.1, 50.56], [2.86, 7.62, 49.27], [1.42, 10.77, 49.27], [3.59, 9.84, 49.3], [0.7, 0.38, 49.3], [2.7, 12.06, 47.95], [1.59, 8.91, 47.95], [3.67, 7.85, 47.08], [0.62, 11.0, 47.09], [3.46, 12.28, 45.79], [0.83, 9.13, 45.79], [2.86, 10.07, 45.78], [1.43, 6.92, 45.78], [0.62, 11.0, 44.49], [3.67, 7.85, 44.49], [1.56, 8.91, 43.6], [2.73, 12.07, 43.6], [2.93, 7.64, 42.31], [1.36, 10.8, 42.31], [3.53, 9.84, 42.31], [0.76, 0.39, 42.31], [2.72, 12.07, 41.02], [1.57, 8.92, 41.02], [3.67, 7.85, 40.13], [0.62, 11.01, 40.13], [3.46, 12.28, 38.84], [0.83, 9.12, 38.84], [2.86, 10.08, 38.84], [1.43, 6.92, 38.84], [0.62, 11.0, 37.56], [3.67, 7.85, 37.55], [1.56, 8.91, 36.66], [2.73, 12.07, 36.66], [2.93, 7.64, 35.39], [1.35, 10.8, 35.4], [3.53, 9.85, 35.36], [0.76, 0.4, 35.36], [2.73, 12.08, 34.08], [1.56, 8.91, 34.07], [3.68, 7.85, 33.18], [0.61, 11.01, 33.21], [3.52, 12.3, 31.93], [0.77, 9.15, 31.91], [2.8, 10.08, 31.86], [1.48, 6.92, 31.82], [0.55, 10.98, 30.62], [3.74, 7.84, 30.58]], "relaxed_positions_A": [[2.1, 2.27, 7.21], [0.0, 12.49, 7.04], [4.2, 0.09, 9.88], [2.1, 2.0, 9.99], [2.1, 2.1, 13.02], [0.0, 0.0, 13.02], [0.0, 0.0, 15.99], [2.1, 2.1, 15.99], [2.1, 2.1, 18.96], [0.0, 0.0, 18.96], [0.0, 0.0, 21.93], [2.1, 2.1, 21.93], [2.09, 2.14, 25.12], [0.01, 12.59, 24.98], [4.23, 0.07, 27.7], [2.1, 2.09, 27.91], [2.1, 6.47, 7.21], [0.0, 4.08, 7.04], [4.2, 4.3, 9.88], [2.1, 6.2, 9.99], [2.1, 6.31, 13.02], [0.0, 4.2, 13.02], [0.0, 4.2, 15.99], [2.1, 6.31, 15.99], [2.1, 6.31, 18.96], [0.0, 4.2, 18.96], [0.0, 4.2, 21.93], [2.1, 6.31, 21.93], [2.12, 6.33, 25.11], [0.01, 4.19, 24.96], [0.03, 4.27, 27.7], [2.12, 6.28, 27.93], [2.1, 10.68, 7.21], [0.0, 8.29, 7.04], [4.2, 8.5, 9.88], [2.1, 10.41, 9.99], [2.1, 10.51, 13.02], [0.0, 8.41, 13.02], [4.2, 8.41, 15.99], [2.1, 10.51, 15.99], [2.1, 10.51, 18.96], [4.2, 8.41, 18.96], [0.0, 8.41, 21.93], [2.1, 10.51, 21.93], [2.12, 10.53, 25.12], [0.01, 8.38, 24.95], [-0.02, 8.45, 27.69], [2.13, 10.48, 27.9], [1.61, 2.65, 50.55], [2.66, 5.8, 50.55], [2.86, 1.31, 49.26], [1.42, 4.46, 49.26], [3.58, 3.53, 49.29], [0.69, 6.69, 49.29], [2.69, 5.76, 47.94], [1.58, 2.61, 47.94], [3.66, 1.54, 47.07], [0.61, 4.69, 47.07], [3.45, 5.97, 45.78], [0.82, 2.82, 45.78], [2.85, 3.77, 45.77], [1.42, 0.62, 45.77], [0.62, 4.7, 44.48], [3.66, 1.55, 44.48], [1.56, 2.61, 43.59], [2.72, 5.76, 43.59], [2.92, 1.34, 42.3], [1.35, 4.49, 42.3], [3.53, 3.54, 42.3], [0.75, 6.69, 42.3], [2.72, 5.76, 41.01], [1.56, 2.61, 41.01], [3.66, 1.55, 40.12], [0.61, 4.7, 40.12], [3.45, 5.97, 38.83], [0.82, 2.82, 38.83], [2.85, 3.77, 38.83], [1.43, 0.62, 38.83], [0.62, 4.7, 37.54], [3.66, 1.55, 37.54], [1.56, 2.61, 36.65], [2.72, 5.76, 36.65], [2.92, 1.34, 35.37], [1.36, 4.49, 35.36], [3.53, 3.54, 35.36], [0.74, 6.69, 35.36], [2.71, 5.77, 34.05], [1.56, 2.62, 34.06], [3.69, 1.56, 33.21], [0.58, 4.71, 33.18], [3.51, 6.01, 31.86], [0.76, 2.84, 31.88], [2.79, 3.78, 31.84], [1.48, 0.63, 31.89], [0.54, 4.66, 30.59], [3.73, 1.49, 30.63], [1.61, 8.95, 50.55], [2.66, 12.1, 50.55], [2.86, 7.62, 49.26], [1.42, 10.77, 49.26], [3.58, 9.84, 49.29], [0.69, 0.38, 49.29], [2.69, 12.06, 47.94], [1.58, 8.91, 47.94], [3.66, 7.85, 47.07], [0.61, 11.0, 47.07], [3.45, 12.28, 45.78], [0.82, 9.13, 45.78], [2.85, 10.07, 45.77], [1.42, 6.92, 45.77], [0.62, 11.0, 44.48], [3.66, 7.85, 44.48], [1.56, 8.91, 43.59], [2.72, 12.07, 43.59], [2.92, 7.64, 42.3], [1.35, 10.8, 42.3], [3.53, 9.84, 42.3], [0.75, 0.39, 42.3], [2.72, 12.07, 41.01], [1.56, 8.92, 41.01], [3.66, 7.85, 40.12], [0.61, 11.01, 40.12], [3.45, 12.28, 38.83], [0.82, 9.12, 38.83], [2.85, 10.08, 38.83], [1.43, 6.92, 38.83], [0.62, 11.0, 37.54], [3.66, 7.85, 37.54], [1.56, 8.91, 36.65], [2.72, 12.07, 36.65], [2.92, 7.63, 35.36], [1.36, 10.79, 35.37], [3.53, 9.84, 35.37], [0.75, 0.39, 35.37], [2.72, 12.08, 34.08], [1.56, 8.91, 34.07], [3.68, 7.85, 33.2], [0.59, 11.01, 33.23], [3.51, 12.31, 31.92], [0.76, 9.16, 31.9], [2.79, 10.09, 31.89], [1.48, 6.93, 31.84], [0.54, 10.99, 30.65], [3.72, 7.86, 30.61]], "largest_force_eV_per_A": 0.071}, "run_times": ["structure search with the learned potential PET-MAD and D3 (144 atoms): 222 s on 16 vCPUs (AMD EPYC).", "r²SCAN+rVV10 potentials and edges of a bulk crystal in our DFT code, 2 runs (2 to 16 atoms): 3 to 5 s each on 16 vCPUs (AMD EPYC).", "HSE06 band edges of a bulk crystal in our DFT code, 2 runs (2 to 16 atoms): 5 to 9 s each on 16 vCPUs (AMD EPYC, Intel Xeon).", "r²SCAN+rVV10 relaxation of a slab in our DFT code, 3 runs (48 to 144 atoms): 50 to 587 s each on 16 vCPUs (AMD EPYC).", "r²SCAN+rVV10 single point of a slab in our DFT code, 3 runs (48 to 144 atoms): 47 to 167 s each on 16 vCPUs (AMD EPYC)."]}